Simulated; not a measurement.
{"series": "Selective deposition: each precursor on a layer of Si(nPr)(OMe)₃ [trimethoxy(propyl)silane] on amorphous WO₃ with 4.1 OH per nm² (a model of tungsten's native oxide)", "what_changes": "the precursor", "about": "These values are gathered from the members' own records, and the series may have further members that aren't given here. A pair of members is compared in the methods that have both. The methods disagree on it if two put it in opposite orders, each by more than any stated margin, and it's otherwise too close to tell if one is within that margin. Signs are counted likewise. A percentage is null where the mean size is within the margin. Agreement between methods doesn't show that they're right.", "quantities": [{"quantity": "the whole precursor's adsorption energy on the full layer, in eV", "methods_and_checks": ["Plane-wave PAW DFT on slabs in the DFT code. Learned potentials proposed the structures, r²SCAN+rVV10 converged them, and any other method is a single point on those. Energies have no zero-point terms. Each member has the fastest of its searched reactions, by transition-state theory at 250 °C and 10 Pa, so the sort can change along the series. A product can fall back until its by-product leaves, or until a further step uses it up, which is assumed to take a second. An H atom that splits off an arriving molecule on a metal is assumed not to return. The layer is one packing in a small periodic cell, on an ideal slab, and a missing molecule repeats in every cell. A real layer has a range of gaps, and boundaries and dirt, and can spread aside to make room. A co-reactant can also change it, as by hydrolysing a silane's remaining ligands. So these numbers don't say whether a real film grows. No barrier in a layer has been checked against a measurement. Forty cases on layers were searched again, from another seed and with twice the effort. In r²SCAN+rVV10, 76 bound states moved by 0.06 eV on average (5% of the binding), and three were lower by 0.2 to 0.9 eV. 126 reactions' tops moved by 0.15 eV (13% of their mean distance from the gas's level): 12 were lower by 0.2 to 1.3 eV, and 14 higher by 0.2 to 1.0. So the fastest rate at 250 °C moved over a hundredfold on 17 of 75 faces. Both searches share their potentials and their rules for sites, and can miss the same path. These are calculated steps on ideal slabs, and no forecast of whether or where a film grows, even where the methods agree. A rule that we built on such steps called 22 of 50 published cases of selective deposition rightly (44%), where always saying “no selectivity” gets 25."], "members": [{"member": "Hf(NMe₂)₄ [tetrakis(dimethylamido)hafnium]", "r²SCAN+rVV10": -0.65, "rev-vdW-DF2": -0.4, "optB88-vdW": -0.81, "HSE06-D3(BJ)": -0.62}, {"member": "HfCl₄ [hafnium tetrachloride]", "r²SCAN+rVV10": -0.99, "rev-vdW-DF2": -0.73, "optB88-vdW": -1.01, "HSE06-D3(BJ)": -0.98, "ωB97M-V": -1.1}, {"member": "MoCl₅ [molybdenum pentachloride]", "r²SCAN+rVV10": -0.55, "rev-vdW-DF2": -0.5, "optB88-vdW": -0.72, "HSE06-D3(BJ)": -0.67}, {"member": "MoO₂Cl₂ [dichlorodioxomolybdenum]", "r²SCAN+rVV10": -0.73, "rev-vdW-DF2": -0.54, "optB88-vdW": -0.75, "HSE06-D3(BJ)": -0.74, "ωB97M-V": -0.74}, {"member": "Ru(EtCp)₂ [bis(ethylcyclopentadienyl)ruthenium]", "r²SCAN+rVV10": -0.78, "rev-vdW-DF2": -0.76, "optB88-vdW": -1.09, "HSE06-D3(BJ)": -0.88}]}, {"quantity": "the energy of the fastest reaction's top on the full layer, from the reactants, in eV", "methods_and_checks": ["Plane-wave PAW DFT on slabs in the DFT code. Learned potentials proposed the structures, r²SCAN+rVV10 converged them, and any other method is a single point on those. Energies have no zero-point terms. Each member has the fastest of its searched reactions, by transition-state theory at 250 °C and 10 Pa, so the sort can change along the series. A product can fall back until its by-product leaves, or until a further step uses it up, which is assumed to take a second. An H atom that splits off an arriving molecule on a metal is assumed not to return. The layer is one packing in a small periodic cell, on an ideal slab, and a missing molecule repeats in every cell. A real layer has a range of gaps, and boundaries and dirt, and can spread aside to make room. A co-reactant can also change it, as by hydrolysing a silane's remaining ligands. So these numbers don't say whether a real film grows. No barrier in a layer has been checked against a measurement. Forty cases on layers were searched again, from another seed and with twice the effort. In r²SCAN+rVV10, 76 bound states moved by 0.06 eV on average (5% of the binding), and three were lower by 0.2 to 0.9 eV. 126 reactions' tops moved by 0.15 eV (13% of their mean distance from the gas's level): 12 were lower by 0.2 to 1.3 eV, and 14 higher by 0.2 to 1.0. So the fastest rate at 250 °C moved over a hundredfold on 17 of 75 faces. Both searches share their potentials and their rules for sites, and can miss the same path. These are calculated steps on ideal slabs, and no forecast of whether or where a film grows, even where the methods agree. A rule that we built on such steps called 22 of 50 published cases of selective deposition rightly (44%), where always saying “no selectivity” gets 25."], "members": [{"member": "Hf(NMe₂)₄ [tetrakis(dimethylamido)hafnium]", "note": "O–H* + Hf(NMe₂)₄ → O–Hf(NMe₂)₃* + HNMe₂. Its top is a constrained structure, and no saddle.", "r²SCAN+rVV10": 0.38, "rev-vdW-DF2": 0.82, "optB88-vdW": 0.33, "HSE06-D3(BJ)": 0.4}, {"member": "HfCl₄ [hafnium tetrachloride]", "note": "O–H* + HfCl₄ → O–HfCl₃* + HCl.", "r²SCAN+rVV10": 0.19, "rev-vdW-DF2": 0.57, "optB88-vdW": 0.26, "HSE06-D3(BJ)": 0.19, "ωB97M-V": -0.06}, {"member": "MoCl₅ [molybdenum pentachloride]", "note": "MoCl₅ → MoCl₄* + Cl*. Its top is a constrained structure, and no saddle. Somewhere on its path other bonds changed too, or an inhibitor was pushed up.", "r²SCAN+rVV10": -0.2, "rev-vdW-DF2": 0.01, "optB88-vdW": -0.29, "HSE06-D3(BJ)": -0.22}, {"member": "MoO₂Cl₂ [dichlorodioxomolybdenum]", "note": "O–H* + MoO₂Cl₂ → O–MoO₂Cl* + HCl. Its top is a constrained structure, and no saddle. Its product has no bond to the surface, and may desorb. Somewhere on its path other bonds changed too, or an inhibitor was pushed up.", "r²SCAN+rVV10": 0.42, "rev-vdW-DF2": 0.68, "optB88-vdW": 0.45, "HSE06-D3(BJ)": 0.27, "ωB97M-V": 0.33}, {"member": "Ru(EtCp)₂ [bis(ethylcyclopentadienyl)ruthenium]", "note": "O–H* + Ru(EtCp)₂ → O–Ru(EtCp)* + EtCpH. It rises to its products. Somewhere on its path other bonds changed too, or an inhibitor was pushed up."}]}, {"quantity": "the whole precursor's adsorption energy on the layer with one molecule missing, in eV", "methods_and_checks": ["Plane-wave PAW DFT on slabs in the DFT code. Learned potentials proposed the structures, r²SCAN+rVV10 converged them, and any other method is a single point on those. Energies have no zero-point terms. Each member has the fastest of its searched reactions, by transition-state theory at 250 °C and 10 Pa, so the sort can change along the series. A product can fall back until its by-product leaves, or until a further step uses it up, which is assumed to take a second. An H atom that splits off an arriving molecule on a metal is assumed not to return. The layer is one packing in a small periodic cell, on an ideal slab, and a missing molecule repeats in every cell. A real layer has a range of gaps, and boundaries and dirt, and can spread aside to make room. A co-reactant can also change it, as by hydrolysing a silane's remaining ligands. So these numbers don't say whether a real film grows. No barrier in a layer has been checked against a measurement. Forty cases on layers were searched again, from another seed and with twice the effort. In r²SCAN+rVV10, 76 bound states moved by 0.06 eV on average (5% of the binding), and three were lower by 0.2 to 0.9 eV. 126 reactions' tops moved by 0.15 eV (13% of their mean distance from the gas's level): 12 were lower by 0.2 to 1.3 eV, and 14 higher by 0.2 to 1.0. So the fastest rate at 250 °C moved over a hundredfold on 17 of 75 faces. Both searches share their potentials and their rules for sites, and can miss the same path. These are calculated steps on ideal slabs, and no forecast of whether or where a film grows, even where the methods agree. A rule that we built on such steps called 22 of 50 published cases of selective deposition rightly (44%), where always saying “no selectivity” gets 25."], "members": [{"member": "Hf(NMe₂)₄ [tetrakis(dimethylamido)hafnium]", "r²SCAN+rVV10": -1.08, "rev-vdW-DF2": -1.01, "optB88-vdW": -1.42, "HSE06-D3(BJ)": -1.13}, {"member": "HfCl₄ [hafnium tetrachloride]", "r²SCAN+rVV10": -1.59, "rev-vdW-DF2": -1.3, "optB88-vdW": -1.59, "HSE06-D3(BJ)": -1.62, "ωB97M-V": -1.73}, {"member": "MoCl₅ [molybdenum pentachloride]", "r²SCAN+rVV10": -0.95, "rev-vdW-DF2": -0.85, "optB88-vdW": -1.1, "HSE06-D3(BJ)": -1.07}, {"member": "MoO₂Cl₂ [dichlorodioxomolybdenum]", "r²SCAN+rVV10": -0.9, "rev-vdW-DF2": -0.73, "optB88-vdW": -0.92, "HSE06-D3(BJ)": -0.89, "ωB97M-V": -0.65}, {"member": "Ru(EtCp)₂ [bis(ethylcyclopentadienyl)ruthenium]", "r²SCAN+rVV10": -1.04, "rev-vdW-DF2": -1.0, "optB88-vdW": -1.4, "HSE06-D3(BJ)": -1.17}]}, {"quantity": "the energy of the fastest reaction's top on the layer with one molecule missing, from the reactants, in eV", "methods_and_checks": ["Plane-wave PAW DFT on slabs in the DFT code. Learned potentials proposed the structures, r²SCAN+rVV10 converged them, and any other method is a single point on those. Energies have no zero-point terms. Each member has the fastest of its searched reactions, by transition-state theory at 250 °C and 10 Pa, so the sort can change along the series. A product can fall back until its by-product leaves, or until a further step uses it up, which is assumed to take a second. An H atom that splits off an arriving molecule on a metal is assumed not to return. The layer is one packing in a small periodic cell, on an ideal slab, and a missing molecule repeats in every cell. A real layer has a range of gaps, and boundaries and dirt, and can spread aside to make room. A co-reactant can also change it, as by hydrolysing a silane's remaining ligands. So these numbers don't say whether a real film grows. No barrier in a layer has been checked against a measurement. Forty cases on layers were searched again, from another seed and with twice the effort. In r²SCAN+rVV10, 76 bound states moved by 0.06 eV on average (5% of the binding), and three were lower by 0.2 to 0.9 eV. 126 reactions' tops moved by 0.15 eV (13% of their mean distance from the gas's level): 12 were lower by 0.2 to 1.3 eV, and 14 higher by 0.2 to 1.0. So the fastest rate at 250 °C moved over a hundredfold on 17 of 75 faces. Both searches share their potentials and their rules for sites, and can miss the same path. These are calculated steps on ideal slabs, and no forecast of whether or where a film grows, even where the methods agree. A rule that we built on such steps called 22 of 50 published cases of selective deposition rightly (44%), where always saying “no selectivity” gets 25."], "members": [{"member": "Hf(NMe₂)₄ [tetrakis(dimethylamido)hafnium]", "note": "O–H* + Hf(NMe₂)₄ → O–Hf(NMe₂)₃* + HNMe₂. Its top is a constrained structure, and no saddle.", "r²SCAN+rVV10": -0.71, "rev-vdW-DF2": -0.42, "optB88-vdW": -0.86, "HSE06-D3(BJ)": -0.91}, {"member": "HfCl₄ [hafnium tetrachloride]", "note": "O–H* + HfCl₄ → O–HfCl₃* + HCl. Somewhere on its path other bonds changed too, or an inhibitor was pushed up.", "r²SCAN+rVV10": -0.25, "rev-vdW-DF2": -0.01, "optB88-vdW": -0.29, "HSE06-D3(BJ)": -0.26, "ωB97M-V": -0.21}, {"member": "MoCl₅ [molybdenum pentachloride]", "note": "O–H* + MoCl₅ → O–MoCl₄* + HCl. Its top is a constrained structure, and no saddle.", "r²SCAN+rVV10": 0.05, "rev-vdW-DF2": 0.1, "optB88-vdW": -0.18, "HSE06-D3(BJ)": -0.08}, {"member": "MoO₂Cl₂ [dichlorodioxomolybdenum]", "note": "O–H* + MoO₂Cl₂ → O–MoO₂Cl* + HCl. Its top is a constrained structure, and no saddle.", "r²SCAN+rVV10": -0.47, "rev-vdW-DF2": -0.3, "optB88-vdW": -0.49, "HSE06-D3(BJ)": -0.51, "ωB97M-V": -0.14}, {"member": "Ru(EtCp)₂ [bis(ethylcyclopentadienyl)ruthenium]", "note": "O–H* + Ru(EtCp)₂ → O–Ru(EtCp)* + EtCpH. Its top is a constrained structure, and no saddle.", "r²SCAN+rVV10": 0.0, "rev-vdW-DF2": 0.15, "optB88-vdW": -0.36, "HSE06-D3(BJ)": -0.01}]}]}